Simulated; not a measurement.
{"film": "amorphous InGaZnO₄", "defect": "an oxygen vacancy", "series": "Oxygen vacancies in amorphous InGaZnO₄, from site to site", "method": "Plane-wave PAW DFT in our DFT code, at the one k-point (¼, ¼, ¼) and at the film's own fixed lattice. r²SCAN found the structures, with the middle of a smooth cutoff at 330 eV in the searches and then at 540 eV. HSE06, DD-PBE0 and HISS are single points at those structures, at 510 eV. DD-PBE0 has 1/ε∞ = 0.276 of exact exchange, by the film's calculated ε∞, and HISS is a double range-separated hybrid. An even number of electrons was relaxed without spin, and then tested for a lower magnetic state in r²SCAN, but in the hybrids only at saddles with a narrow gap. \"HSE06, relaxed\" is no single point, but has each structure converged again in HSE06. At each charge DFT relaxed starting structures about the site, and for a full shell that stayed there a learned potential proposed more. The lowest form at the site was taken, which needn't be the lowest in the cell. Where hops were searched, it then settled, step by step, into any lower minimum that it reaches with its electrons kept, either over less than 0.2 eV or, if that minimum is no hop away, by a way no higher than its lowest hop. Values are for the settled form unless they say otherwise. A vacancy lies at that O site of the perfect film which is left over when all O are matched to those by the least movement, so it can move while trapped electrons stay on some of the same metals. An ionised one often settles at another site, and its main level then includes that move. Annealing, which wasn't done, would let an ionised one find lower sites and the glass close up further about it, and so raise its levels. A hop moves an O or H by over 1.5 Å to another site, or changes what an H is bonded to. It keeps any trapped electrons at every minimum and saddle on its way, and in r²SCAN has a barrier back of at least 0.15 eV. Its barrier is r²SCAN's highest saddle over the start, with no zero-point energy or correction for images. Where it has several, those within 0.1 eV of that one were tested too, and some lower ones, as where its prefactor is large. Its rate adds the waiting time over any of them that lengthens the wait by a quarter or more in some method. An untested one may still be the slowest. A rate is along that one way, and counts no time in any minimum but the start. A hop's end may fall further. A single hop may be undone, so these aren't the activation energies of diffusion. Climbing-image nudged elastic bands (NEBs) ran towards the likeliest neighbouring minima. A saddle was sought at each hump, and any that converged was relaxed down both sides, until saddles, or NEBs with no hump, joined the two ends, or a few rounds had run. The lowest hops found are given, with each sort of end in turn. Rates are from harmonic transition-state theory with quantum modes and no thermal expansion, times Skodje and Truhlar's tunnelling factor for a parabolic barrier. A prefactor is one saddle's rate divided by exp(−barrier/kT), so it includes the zero-point energy, which the barrier leaves out. Every method's rate has r²SCAN's prefactor, in which any other mode within 15 cm⁻¹ of zero counts as 15. The modes are the whole cell's, at the lower cutoff. Structures and charges are r²SCAN's. In, Ga and Zn count as bonded to O within 2.65, 2.35 and 2.5 Å, and to H within 2.45, 2.2 and 2.25. A bond to O is broken or made if it passes that by 0.15 Å on both sides. Coordinates are in Å from the O, the vacant site, the H or the middle of two H.", "film's_making": "The film is modelled by 8 cubic, periodic and stoichiometric cells of 168 atoms, with no surface and no hydrogen of their own. A learned potential cooled each from a melt, at 10 K/ps from 1,900 to 700 K, at no pressure. r²SCAN relaxed the cells to zero pressure, though a cube keeps a shear stress of about 1 GPa, and aged them: it put a vacancy (neutral, and +2) or a proton at each O, or a hydride beside each metal atom, relaxed, undid that and relaxed again, and kept any form that was over 0.04 eV lower with no O–O or metal–metal bond. A wider search can still find lower ones. A sputtered or ALD film isn't made so, and its structure may differ.", "known_errors": "At 34 sites r²SCAN's search was repeated with twice the effort and another seed. Of their 50 lowest barriers, 37 stayed within 0.05 eV. The rest moved by a median of 24%, and three several-fold, mostly as the defect began in another form. At the full cutoff and with opposite finite differences, 12 hops' r²SCAN prefactors moved by 0.08 of a decade (root mean square; 20%), but the harmonic approximation itself wasn't tested. Converged again in cells eight times as large, in r²SCAN at the lower cutoff, 61 barriers moved by 0.10 eV (root mean square; 12% of their mean), and most where the defect rearranges the film widely. Nine more had saddles whose filled level lay over r²SCAN's conduction edge or within 0.3 eV of it, and at least four of those ionised. Even with their electrons kept at the defect, the nine fell by 25% on average (17% in HSE06 at those structures), and two by over 75%. At the same structures, 31 r²SCAN barriers differed in VASP by 0.05 eV (root mean square; 6%). Against the RPA at the same structures, 36 barriers of defects with H were on average 12% lower in r²SCAN, and 7 to 8% in HSE06 and DD-PBE0, while HISS's scattered by 12%. For 24 of bare vacancies, the root mean square difference was 5% in HSE06 and DD-PBE0, 10% in r²SCAN and 14% in HISS. ", "lab_check": "We found no measured barrier or rate that is known to be this defect's, so these values are unchecked. Models of films' anneals and transistors' drift that were built on like calculations have missed their tests against measurements.", "cell": {"atoms": "In24 Ga24 Zn24 O96", "side_Å": 12.85, "film's_density_g/cm³": 5.84}, "site": "cell 7, site 145 (In2Ga2), an O that was chosen at random, apart from its cell's others, but its defect then led to a lower form of the cell, in which it needn't be a typical one", "charges": [{"charge": "+2", "start": {"vacant_O_site_in_the_perfect_film": {"its_metals_(and_how_many_O_each_has)": "Ga at 1.90 Å (5 O), Ga at 2.01 Å (6 O), In at 2.13 Å (6 O), In at 2.46 Å (5 O)", "Bader_charge_e": -1.34, "electron's_potential_energy_over_the_mean_at_O_eV": 0.04}}, "search": "11 relaxations at neighbouring places, 22 NEBs and 22 saddles, after pooling with another search in this cell", "hops": [{"hop": "the vacancy moves", "saddles_on_the_way": 2, "at_the_highest": "a rearrangement on the way", "film's_change": {"furthest_move": "O by 1.70 Å", "move_over_0.5_Å": "9 O and 1 Zn", "bonds_broken": "3 In–O and 4 Zn–O", "bonds_made": "1 In–O and 3 Zn–O"}, "saddle": {"its_unstable_mode_moves_most": "O", "moving_O's_metals": "Zn at 1.92 Å (4 O), In at 2.07 Å (5 O), In at 2.16 Å (7 O)", "atoms_within_3.5_Å_of_the_moving_O_xyz": "O 0.00 0.00 0.00; Zn -1.78 0.69 -0.23; In 1.54 -1.17 0.74; In 0.87 1.17 -1.58; O -1.08 2.33 -0.99; O 2.72 0.24 -0.41; Zn -0.94 -1.56 -2.12; O 0.01 -0.17 -2.99; O 1.48 -0.33 2.64; In 0.13 1.26 2.79; O -2.64 -0.41 -1.65; O -1.84 -1.38 2.34; O -1.74 -2.72 -0.72; O -3.08 0.99 1.12; O 1.65 2.95 -0.61", "imaginary_wavenumber_cm⁻¹": 75}, "end": {"metals_about_the_emptied_site": "In2GaZn"}, "end_over_the_start_eV": {"r²SCAN": -0.05, "HSE06": 0.05, "DD-PBE0": 0.06, "HISS": 0.1, "HSE06, relaxed": 0.04}, "barrier_eV": {"r²SCAN": 0.21, "HSE06": 0.21, "DD-PBE0": 0.22, "HISS": 0.22, "HSE06, relaxed": 0.23}, "barrier's_range_across_methods": {"eV": 0.01, "percent_of_their_mean": 7}, "zero-point_change_eV": -0.02, "other_saddles_that_slow_it": [{"over_r²SCAN's_highest_eV": {"r²SCAN": -0.01, "HSE06": -0.02, "DD-PBE0": -0.02, "HISS": -0.02}, "imaginary_wavenumber_cm⁻¹": 98, "zero-point_change_eV": -0.02, "prefactor_THz": {"100 °C": 13.0, "250 °C": 12.0, "400 °C": 12.0}}], "rates": {"100 °C": {"prefactor_THz": 25.0, "log10_of_the_rate_per_second": {"r²SCAN": 10.1, "HSE06": 10.2, "DD-PBE0": 10.1, "HISS": 10.1, "HSE06, relaxed": 10.0}, "range_in_decades": 0.2}, "250 °C": {"prefactor_THz": 25.0, "log10_of_the_rate_per_second": {"r²SCAN": 10.9, "HSE06": 11.0, "DD-PBE0": 10.9, "HISS": 10.9, "HSE06, relaxed": 10.8}, "range_in_decades": 0.1}, "400 °C": {"prefactor_THz": 24.0, "log10_of_the_rate_per_second": {"r²SCAN": 11.4, "HSE06": 11.4, "DD-PBE0": 11.4, "HISS": 11.4, "HSE06, relaxed": 11.3}, "range_in_decades": 0.1}}, "notes": ["Its rates count the other saddle given too, while the barrier and the prefactor beside them are those of r²SCAN's highest alone. A height over it is from single points at both saddles, as the search left them, with spin tested only at a narrow gap. Relaxed HSE06 takes HSE06's."]}, {"hop": "the vacancy moves", "saddles_on_the_way": 1, "film's_change": {"furthest_move": "O by 2.11 Å", "move_over_0.5_Å": "1 O and 1 Zn", "bonds_broken": "3 Zn–O", "bonds_made": "1 In–O and 1 Ga–O"}, "saddle": {"its_unstable_mode_moves_most": "O", "moving_O's_metals": "Ga at 1.80 Å (4 O), Zn at 1.85 Å (4 O), In at 2.51 Å (6 O)", "atoms_within_3.5_Å_of_the_moving_O_xyz": "O 0.00 0.00 0.00; Ga -0.22 -1.78 -0.03; Zn 1.37 1.23 0.13; In -2.13 0.39 -1.28; O -2.12 -1.39 -0.20; Zn 1.86 -0.78 -1.92; O 1.50 -2.31 -0.62; O -1.21 2.16 -1.56; In -2.39 -0.61 1.81; O 2.29 1.37 1.79; O 1.55 2.81 -0.91; O 1.42 0.74 -3.01; O -2.16 1.44 2.25; O -0.57 -3.20 1.13; O 3.28 0.72 -0.82", "imaginary_wavenumber_cm⁻¹": 98}, "end": {"metals_about_the_emptied_site": "InGaZn2"}, "end_over_the_start_eV": {"r²SCAN": -0.45, "HSE06": -0.41, "DD-PBE0": -0.4, "HISS": -0.4}, "barrier_eV": {"r²SCAN": 0.29, "HSE06": 0.36, "DD-PBE0": 0.37, "HISS": 0.42, "HSE06, relaxed": 0.37}, "barrier's_range_across_methods": {"eV": 0.13, "percent_of_their_mean": 37}, "zero-point_change_eV": -0.05, "rates": {"100 °C": {"prefactor_THz": 120.0, "log10_of_the_rate_per_second": {"r²SCAN": 10.2, "HSE06": 9.2, "DD-PBE0": 9.0, "HISS": 8.4, "HSE06, relaxed": 9.1}, "range_in_decades": 1.8}, "250 °C": {"prefactor_THz": 110.0, "log10_of_the_rate_per_second": {"r²SCAN": 11.2, "HSE06": 10.6, "DD-PBE0": 10.4, "HISS": 10.0, "HSE06, relaxed": 10.5}, "range_in_decades": 1.3}, "400 °C": {"prefactor_THz": 100.0, "log10_of_the_rate_per_second": {"r²SCAN": 11.8, "HSE06": 11.3, "DD-PBE0": 11.2, "HISS": 10.8, "HSE06, relaxed": 11.3}, "range_in_decades": 1.0}}, "notes": ["At the end, relaxing in HSE06 led to another structure, with a move of 0.8 Å, so that has no value."]}, {"hop": "the vacancy moves", "saddles_on_the_way": 1, "film's_change": {"furthest_move": "O by 2.16 Å", "move_over_0.5_Å": "1 O", "bonds_broken": "1 Zn–O", "bonds_made": "1 Ga–O"}, "saddle": {"its_unstable_mode_moves_most": "O", "moving_O's_metals": "In at 1.97 Å (5 O), In at 1.99 Å (4 O), Zn at 2.50 Å (6 O)", "atoms_within_3.5_Å_of_the_moving_O_xyz": "O 0.00 0.00 0.00; In 0.68 -1.83 0.25; In -1.63 0.49 -1.05; Zn 0.32 0.73 2.37; O 1.04 2.13 1.20; O 2.00 -0.31 1.75; Ga 2.52 1.15 0.51; O 0.17 -2.31 -1.75; O -1.08 2.52 -1.01; Ga 0.59 -0.83 -2.81; O -1.26 -0.32 -2.98; O -0.62 -3.03 1.54; O -1.52 1.74 2.62", "imaginary_wavenumber_cm⁻¹": 152}, "end": {"metals_about_the_emptied_site": "In2GaZn"}, "end_over_the_start_eV": {"r²SCAN": -0.46, "HSE06": -0.38, "DD-PBE0": -0.37, "HISS": -0.32, "HSE06, relaxed": -0.38}, "barrier_eV": {"r²SCAN": 0.39, "HSE06": 0.41, "DD-PBE0": 0.42, "HISS": 0.46, "HSE06, relaxed": 0.42}, "barrier's_range_across_methods": {"eV": 0.07, "percent_of_their_mean": 16}, "zero-point_change_eV": -0.02, "rates": {"100 °C": {"prefactor_THz": 16.0, "log10_of_the_rate_per_second": {"r²SCAN": 7.9, "HSE06": 7.6, "DD-PBE0": 7.5, "HISS": 7.0, "HSE06, relaxed": 7.5}, "range_in_decades": 0.9}, "250 °C": {"prefactor_THz": 16.0, "log10_of_the_rate_per_second": {"r²SCAN": 9.4, "HSE06": 9.2, "DD-PBE0": 9.2, "HISS": 8.7, "HSE06, relaxed": 9.2}, "range_in_decades": 0.7}, "400 °C": {"prefactor_THz": 16.0, "log10_of_the_rate_per_second": {"r²SCAN": 10.3, "HSE06": 10.1, "DD-PBE0": 10.1, "HISS": 9.7, "HSE06, relaxed": 10.1}, "range_in_decades": 0.5}}}, {"hop": "the vacancy moves", "saddles_on_the_way": 2, "at_the_highest": "a rearrangement on the way", "film's_change": {"furthest_move": "O by 2.68 Å", "move_over_0.5_Å": "2 O and 1 Ga", "bonds_broken": "1 In–O, 1 Ga–O and 2 Zn–O", "bonds_made": "2 In–O, 2 Ga–O and 1 Zn–O"}, "saddle": {"its_unstable_mode_moves_most": "O", "moving_O's_metals": "Ga at 1.84 Å (5 O), Zn at 1.97 Å (6 O), Zn at 1.98 Å (5 O)", "atoms_within_3.5_Å_of_the_moving_O_xyz": "O 0.00 0.00 0.00; Ga 1.68 -0.67 -0.34; Zn -0.67 -1.07 1.52; Zn -0.79 1.67 -0.70; O 0.97 -2.25 0.88; O 2.63 0.60 0.71; In 1.11 1.63 1.98; O -1.99 0.63 -1.88; O 0.82 2.69 0.18; O 2.14 0.53 -1.83; O -1.81 -2.37 0.01; O 0.13 0.07 3.06; O -2.45 -0.01 1.89; In -2.52 -1.38 -1.66; O -2.34 2.57 0.20", "imaginary_wavenumber_cm⁻¹": 53}, "end": {"metals_about_the_emptied_site": "InGaZn2"}, "end_over_the_start_eV": {"r²SCAN": -1.25, "HSE06": -1.32, "DD-PBE0": -1.34, "HISS": -1.47, "HSE06, relaxed": -1.33}, "barrier_eV": {"r²SCAN": 0.45, "HSE06": 0.43, "DD-PBE0": 0.43, "HISS": 0.41, "HSE06, relaxed": 0.43}, "barrier's_range_across_methods": {"eV": 0.05, "percent_of_their_mean": 11}, "zero-point_change_eV": 0.0, "other_saddles_that_slow_it": [{"over_r²SCAN's_highest_eV": {"r²SCAN": -0.05, "HSE06": -0.07, "DD-PBE0": -0.08, "HISS": -0.15}, "imaginary_wavenumber_cm⁻¹": 103, "zero-point_change_eV": 0.02, "prefactor_THz": {"100 °C": 4.7, "250 °C": 5.6, "400 °C": 6.0}}], "rates": {"100 °C": {"prefactor_THz": 23.0, "log10_of_the_rate_per_second": {"r²SCAN": 6.9, "HSE06": 7.3, "DD-PBE0": 7.4, "HISS": 7.9, "HSE06, relaxed": 7.3}, "range_in_decades": 0.9}, "250 °C": {"prefactor_THz": 25.0, "log10_of_the_rate_per_second": {"r²SCAN": 8.6, "HSE06": 9.0, "DD-PBE0": 9.0, "HISS": 9.4, "HSE06, relaxed": 9.0}, "range_in_decades": 0.8}, "400 °C": {"prefactor_THz": 26.0, "log10_of_the_rate_per_second": {"r²SCAN": 9.6, "HSE06": 9.8, "DD-PBE0": 9.9, "HISS": 10.3, "HSE06, relaxed": 9.8}, "range_in_decades": 0.7}}, "notes": ["Its rates count the other saddle given too, while the barrier and the prefactor beside them are those of r²SCAN's highest alone. A height over it is from single points at both saddles, as the search left them, with spin tested only at a narrow gap. Relaxed HSE06 takes HSE06's."]}]}, {"charge": "0", "start": {"vacant_O_site_in_the_perfect_film": {"its_metals_(and_how_many_O_each_has)": "Ga at 1.90 Å (5 O), Ga at 2.01 Å (6 O), In at 2.13 Å (6 O), In at 2.46 Å (5 O)", "Bader_charge_e": -1.34, "electron's_potential_energy_over_the_mean_at_O_eV": 0.04}, "trapped_electrons": {"of_the_highest_filled_level": "In with 4 O has 22% (and gains 0.78 e), Ga with 4 O has 11% (and gains 0.33 e)", "closest_of_those_metals": "In–Ga at 2.62 Å, against 3.00 in the perfect film"}}, "search": "12 relaxations at neighbouring places, 13 NEBs and 15 saddles", "ionising": "It can give electrons to the conduction band. In r²SCAN the lowest such way found has its top 0.37 eV over the start. That is only an upper bound, and has no rate, since the band lies well over its true edge at this k-point. That way is lower than any hop that was found at this charge, so in r²SCAN it would probably ionise first.", "hops": [{"hop": "the vacancy moves", "saddles_on_the_way": 1, "film's_change": {"furthest_move": "O by 2.76 Å", "move_over_0.5_Å": "1 O and 1 In", "bonds_broken": "1 In–O and 2 Zn–O", "bonds_made": "3 In–O and 1 Ga–O"}, "saddle": {"its_unstable_mode_moves_most": "O", "moving_O's_metals": "Ga at 1.83 Å (4 O), Zn at 1.87 Å (4 O), In at 2.60 Å (5 O)", "atoms_within_3.5_Å_of_the_moving_O_xyz": "O 0.00 0.00 0.00; Ga -0.19 -1.74 -0.53; Zn 1.43 1.19 -0.24; O -2.06 -1.34 -0.74; In -2.11 -0.59 1.39; In -2.16 0.47 -1.70; O 1.54 -2.21 -1.12; O -1.97 1.47 1.78; O 2.38 1.49 1.41; Zn 1.88 -0.79 -2.45; O -1.17 2.20 -2.00; In 0.54 -2.22 2.30; O -0.59 -3.15 0.63; O 1.57 2.79 -1.29", "imaginary_wavenumber_cm⁻¹": 138}, "end": {"trapped_electrons": {"of_the_highest_filled_level": "Zn with 3 O has 16% (and gains 0.40 e), Zn with 4 O has 12% (and gains 0.29 e), Ga with 4 O has 12% (and gains 0.44 e)", "closest_of_those_metals": "Zn–Zn at 2.56 Å, against 2.85 in the perfect film"}, "metals_about_the_emptied_site": "InGaZn2"}, "end_over_the_start_eV": {"r²SCAN": -0.4, "HSE06": -0.28, "DD-PBE0": -0.27, "HISS": -0.24, "HSE06, relaxed": -0.27}, "barrier_eV": {"r²SCAN": 1.01, "HSE06": 1.23, "DD-PBE0": 1.34, "HISS": 1.61, "HSE06, relaxed": 1.2}, "barrier's_range_across_methods": {"eV": 0.6, "percent_of_their_mean": 47}, "zero-point_change_eV": -0.08, "rates": {"100 °C": {"prefactor_THz": 700.0, "log10_of_the_rate_per_second": {"DD-PBE0": -3.2, "HISS": -6.9, "HSE06, relaxed": -1.4}, "range_in_decades": 5.5}, "250 °C": {"prefactor_THz": 550.0, "log10_of_the_rate_per_second": {"DD-PBE0": 1.9, "HISS": -0.7, "HSE06, relaxed": 3.2}, "range_in_decades": 3.9}, "400 °C": {"prefactor_THz": 490.0, "log10_of_the_rate_per_second": {"DD-PBE0": 4.7, "HISS": 2.7, "HSE06, relaxed": 5.7}, "range_in_decades": 3.0}}, "notes": ["At the saddle, in r²SCAN and HSE06, the highest filled level lies over the conduction edge or within 0.3 eV of it, so in a larger cell the band may take its electrons."]}]}], "note_on_the_runs": "A run of rough relaxations has up to four, with the time of all and the steps of the longest.", "run_times": ["rough r²SCAN relaxations of a search, in our DFT code, 26 runs (167 atoms): 39 to 451 s each on 8 vCPUs (AMD EPYC).", "rough r²SCAN bands, with their saddles and descents, in our DFT code, 150 runs (167 atoms): 107 to 1,730 s each on 8 vCPUs (AMD EPYC).", "a rough r²SCAN saddle and its descents, in our DFT code, 4 runs (167 atoms): 403 to 573 s each on 4 vCPUs (AMD EPYC 9755, Intel Xeon).", "r²SCAN saddle search and single point, in our DFT code, 6 runs (167 atoms): 227 to 390 s each on 8 vCPUs (AMD EPYC, AMD EPYC 9755).", "single points in HSE06, DD-PBE0, HISS, with the search for lower states, in our DFT code, 2 runs (167 atoms): 45 to 67 s each on one H100.", "HSE06 saddle search and single point, in our DFT code (167 atoms): 29 s on one H100.", "r²SCAN relaxation and single point, in our DFT code, 5 runs (167 atoms): 182 to 332 s each on 8 vCPUs (AMD EPYC, AMD EPYC 9755).", "HSE06 relaxation and single point, in our DFT code (167 atoms): 33 s on one H100.", "the whole cell's rough r²SCAN force constants, by finite differences, in our DFT code, 6 runs (167 atoms): 146 to 177 s each on one H200.", "the whole cell's rough r²SCAN force constants, by finite differences, in our DFT code, 3 runs (167 atoms): 170 to 210 s each on one H100.", "single points in HSE06, DD-PBE0, HISS, with the search for lower states, in our DFT code, 8 runs (167 atoms): 36 to 94 s each on one H200.", "HSE06 saddle search and single point, in our DFT code, 4 runs (167 atoms): 29 to 33 s each on one H200.", "HSE06 relaxation and single point, in our DFT code, 4 runs (167 atoms): 22 to 32 s each on one H200.", "single points in r²SCAN, HSE06, DD-PBE0, HISS, with the search for lower states, in our DFT code, 4 runs (167 atoms): 39 to 68 s each on one H100."]}